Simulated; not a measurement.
{"material": "P4₂/mnm RuO₂(101) on C2/c CaAl₄O₇(100)", "family": "metals on semiconductors and insulators", "design": {"substrate": "CaAl4O7", "film": "RuO2", "fit": 1}, "method": "One abrupt interface between two stoichiometric slabs in vacuum, at 0 K, with the film strained to the substrate. Indices are on the axes of each space group's standard setting. Each crystal was relaxed beforehand in r²SCAN+rVV10 in VASP. The learned potential PET-MAD ranked its faces and endings, and with D3 chose the arrangement, and but for magnetic metals and some other magnets set the film's thinning and inner displacements and each slab's far face, which DFT holds as they are. r²SCAN+rVV10 in our DFT code (PAW, 480 eV, dipole correction) relaxed up to 6 Å on each side of the interface, and the same atoms of each slab alone, for up to three pairs of endings. The values are those of the pair with the highest work of separation less the cost of its two cuts, which is the potential's less what the bare slabs gain in DFT. Band edges are those of the unstrained bulk crystals in HSE06, plus any spin–orbit shift from r²SCAN in VASP, lined up by the atoms' potentials in each slab's middle, and followed to the interface along any field there.", "check_against_measurements": {"summary": "The barriers were compared with published measurements on 249 pairs, whatever face was measured and with a pair's two barriers related by its measured gap, and were 0.45 eV off for electrons and 0.53 for holes (root mean square), with the largest misses on wide gaps. Their differences between two substrates under one metal beat predicting none, though for electrons only narrowly without the gaps of over 5 eV, but those between two metals on one substrate didn't: they were 0.44 eV off against 0.38, though 70% of those measured at 0.2 eV or more had the right sign. The works were compared with those of 62 pairs, mostly from liquid drops on ceramics or glass and then raised by 28% (the median by which the solid metals' calculated surface energies exceed their liquids' measured surface tensions), and were 0.76 J/m² too high on average, most of all on nitrides, SiC and diamond, and their differences were worse than predicting none (1.04 against 0.54 J/m²). The dipole is unchecked. Where two metals' barriers were calculated to differ by 0.65 eV or more, the measured difference was typically a third of that, so a ranking of metals is the calculation's, and may not hold in real contacts. The 25 electron barriers that were calculated at 0.6 eV or less, with 1.5 eV or more for holes, were 0.5 eV too low on average. About a fifth of the library was added after this comparison: most of its magnets, ordered alloys and semimetals, every crystal of over 24 atoms, and those with Pr, Nd or a noble gas. Eleven electron barriers with those metals, seven of them Cr's, were then 0.77 eV off, or 0.43 without Cr on BN, which was 2.2 eV too low. Three more were stopped unfinished.", "properties": {"electron barrier": {"bar": "missed, with an error in a change of substrate of 0.63 eV, against a bar of 0.40 and 1.31 for predicting no change", "least_change_taken_as_resolved": "0.65 eV"}, "hole barrier": {"bar": "missed, with an error in a change of substrate of 0.80 eV, against a bar of 0.40 and 1.71 for predicting no change", "least_change_taken_as_resolved": "0.8 eV"}}, "failed": {"a barrier's change between two metals on one substrate": "an error of 0.44 eV, against a bar of 0.40 and 0.38 for predicting no change", "work of separation": "an error in a change of 1.04 J/m², against a bar of 0.45 and 0.54 for predicting no change"}}, "known_limit": "Against measurements of liquid metals on crystals with a gap, this method's works of separation did worse than predicting no change. They are those of ideal, clean faces, and can be many times the measured ones, above all on diamond, SiC and nitrides.", "warnings": ["Nothing tests how far the two crystals would react in time, or whether this interface could be grown. Other faces, endings or oxygen contents can give very different values."], "caution": "Some of these results are doubtful; see the notes after them.", "substrate": {"formula": "CaAl4O7", "space_group": "C2/c", "lattice_lengths_A": [12.825, 8.862, 5.441], "face": "(100)", "cells_in_the_ending": 1, "outer_planes_before_relaxing": "CaO, Al₂O₄ at 1.4 Å, Al₂ at 2.0 Å, O₂ at 2.4 Å (the cut goes through a plane of Ca₂O₂, and leaves it partly filled, with CaO)", "on_the_relaxed_bare_face": "each element's outermost atom lies at a depth of 0.0 Å for O, 0.4 Å for Ca and 1.1 Å for Al", "hse06_gap_eV": 5.88, "r2scan_rvv10_gap_without_spin_orbit_coupling_eV": 4.73, "spin_orbit_coupling_included": false, "bare_ionisation_energy_eV": 6.98, "bare_electron_affinity_eV": 1.1}, "film": {"formula": "RuO2", "space_group": "P4_2/mnm", "lattice_lengths_A": [4.469, 4.469, 3.11], "face": "(101)", "cells_in_the_ending": 1, "outer_planes_before_relaxing": "O₂, Ru₂ at 0.8 Å, O₂ at 1.6 Å, O₂ at 2.6 Å", "on_the_relaxed_bare_face": "each element's outermost atom lies at a depth of 0.0 Å for O and 0.7 Å for Ru", "note": "The lattice lengths are the unstrained crystal's, and the bare levels the strained film's.", "bare_work_function_eV": 5.36}, "fit": "2 cells of RuO₂(101) on 1 of CaAl₄O₇(100), with [10-1] along [001], in 48.2 Å² and 132 atoms; the film is strained by −0.1% and −0.8% in the plane and +0.5% along its normal", "values": {"electron_barrier_eV": 3.55, "hole_barrier_eV": 2.33, "work_of_separation_J_per_m2": 1.18, "shortest_distance_across_A": 1.86, "interface_dipole_eV": 0.71}, "standard_errors": {}, "definitions": {"electron_barrier_eV": "The substrate's conduction edge less the Fermi level.", "hole_barrier_eV": "The Fermi level less the substrate's valence edge.", "work_of_separation_J_per_m2": "The energy to part the interface into two relaxed slabs, with the film still strained.", "shortest_distance_across_A": "The shortest distance between an atom of the substrate and one of the film.", "interface_dipole_eV": "How far joining raises the film's levels against the substrate's, from where a common vacuum level puts them."}, "search": ["the learned potential PET-MAD, with D3's dispersion, relaxed 32 placings, and has a work of separation of 1.30 J/m² for this one", "CaAl₄O₇ ends, before relaxing and in one cell of its face, in CaO, Al₂O₄ at 1.4 Å, Al₂ at 2.0 Å, O₂ at 2.4 Å (the cut goes through a plane of Ca₂O₂, and leaves it partly filled, with CaO)", "RuO₂ ends, before relaxing and in one cell of its face, in O₂, Ru₂ at 0.8 Å, O₂ at 1.6 Å, O₂ at 2.6 Å"], "other_endings": [], "bonding": "shortest distance across 1.86 Å (O–Al, the film's atom first); contacts within 1.17 times their covalent radii and 0.7 Å of both atoms' shortest: O–Al 6.2 per nm² at 1.86–2.04 Å, Ru–O 6.2 per nm² at 1.95–2.33 Å, O–Ca 2.1 per nm² at 2.61 Å", "structure": {"cell_A": [[5.441, 0.0, 0.0], [0.0, 8.862, 0.0], [0.0, 0.0, 43.2]], "symbols": "Ca O O O O O Al Al Al Al O O O O Al Al Al Al O O O O Ca Ca O O O O O O Al Al Al Al O O O O Al Al Al Al O O O O Ca Ca O O O O O O Al Al Al Al O O O O Al Al Al Al O O O O Ca O O O Ru Ru O O O O Ru Ru O O O O Ru Ru O O O O Ru Ru O O O O Ru Ru O O O O Ru Ru O O O O Ru Ru O O O O Ru Ru O O O O Ru Ru O O O O Ru Ru O O", "substrate_atoms": 72, "positions_from_the_learned_potential_A": [[4.06, 6.54, 7.04], [3.19, 8.64, 6.62], [0.12, 5.06, 7.67], [3.0, 4.48, 7.44], [2.23, 6.87, 8.31], [4.98, 2.26, 7.51], [1.89, 8.49, 7.88], [4.22, 0.77, 7.69], [1.7, 5.21, 8.3], [4.45, 3.76, 8.1], [0.09, 8.49, 8.34], [2.78, 0.88, 8.78], [1.53, 4.71, 9.99], [4.25, 3.86, 9.94], [0.11, 8.08, 10.23], [2.83, 0.8, 10.52], [5.41, 4.89, 10.84], [2.74, 3.84, 10.91], [4.89, 6.55, 10.73], [2.26, 2.24, 11.23], [1.69, 8.39, 10.92], [4.46, 0.39, 10.95], [0.4, 1.71, 12.37], [3.12, 7.16, 12.37], [0.4, 4.14, 12.37], [3.12, 4.72, 12.37], [1.82, 0.47, 13.78], [4.54, 8.4, 13.78], [4.12, 2.26, 13.83], [1.4, 6.6, 13.83], [3.6, 3.91, 13.85], [0.88, 4.95, 13.85], [3.44, 0.77, 14.37], [0.72, 8.1, 14.37], [2.04, 3.93, 14.74], [4.76, 4.94, 14.74], [3.33, 0.5, 16.14], [0.61, 8.36, 16.14], [1.93, 3.66, 16.51], [4.65, 5.2, 16.51], [1.76, 0.52, 17.03], [4.48, 8.34, 17.03], [1.25, 2.17, 17.05], [3.97, 6.69, 17.05], [3.54, 3.96, 17.1], [0.82, 4.9, 17.1], [2.24, 6.14, 18.51], [4.96, 2.73, 18.51], [2.24, 8.57, 18.51], [4.96, 0.29, 18.51], [3.61, 4.96, 19.94], [0.92, 4.11, 19.84], [0.47, 6.82, 20.29], [3.15, 2.27, 19.7], [5.32, 8.49, 20.14], [2.64, 0.65, 19.92], [5.2, 5.22, 20.56], [2.5, 3.68, 20.43], [3.74, 8.65, 20.96], [1.09, 0.81, 20.8], [5.3, 4.76, 22.33], [2.52, 3.66, 22.2], [3.82, 8.26, 22.83], [1.02, 0.96, 22.61], [3.62, 4.85, 23.12], [1.05, 3.75, 23.29], [3.52, 6.55, 22.59], [0.12, 2.24, 23.31], [0.06, 8.44, 22.78], [2.53, 0.53, 23.38], [1.27, 6.73, 22.58], [1.96, 5.23, 23.97], [2.01, 1.47, 36.58], [4.73, 1.12, 36.57], [0.78, 0.3, 35.83], [3.5, 2.29, 35.83], [5.12, 3.3, 35.07], [2.4, 3.72, 35.07], [3.69, 1.54, 34.07], [0.97, 1.05, 34.07], [2.56, 0.17, 33.31], [5.28, 2.43, 33.31], [1.44, 3.26, 32.51], [4.16, 3.76, 32.5], [0.02, 1.56, 31.52], [2.72, 1.04, 31.52], [4.33, 0.19, 30.74], [1.61, 2.4, 30.74], [3.23, 3.23, 29.95], [0.48, 3.76, 29.96], [1.78, 1.56, 28.95], [4.5, 1.02, 28.94], [0.67, 0.23, 28.13], [3.39, 2.37, 28.15], [4.98, 3.21, 27.35], [2.31, 3.79, 27.5], [3.51, 1.59, 26.28], [0.78, 1.04, 26.31], [2.42, 0.12, 25.52], [5.16, 2.48, 25.55], [1.39, 3.25, 25.05], [4.09, 4.03, 24.73], [2.01, 5.91, 36.58], [4.73, 5.56, 36.57], [0.78, 4.73, 35.83], [3.5, 6.72, 35.83], [5.12, 7.73, 35.07], [2.4, 8.15, 35.07], [3.69, 5.97, 34.07], [0.97, 5.48, 34.07], [2.56, 4.6, 33.31], [5.28, 6.86, 33.31], [1.44, 7.69, 32.51], [4.16, 8.2, 32.5], [0.02, 5.99, 31.52], [2.72, 5.47, 31.52], [4.33, 4.62, 30.74], [1.61, 6.83, 30.74], [3.2, 7.7, 29.97], [0.5, 8.21, 29.94], [1.77, 5.99, 28.97], [4.48, 5.47, 28.97], [0.64, 4.6, 28.2], [3.37, 6.87, 28.2], [4.97, 7.72, 27.44], [2.29, 8.27, 27.37], [3.56, 6.01, 26.46], [0.83, 5.49, 26.48], [2.44, 4.66, 25.77], [5.18, 6.9, 25.72], [1.25, 7.64, 24.97], [3.97, 8.07, 24.84]], "relaxed_positions_A": [[4.06, 6.54, 7.04], [3.19, 8.64, 6.62], [0.12, 5.06, 7.67], [3.0, 4.48, 7.44], [2.23, 6.87, 8.31], [4.98, 2.26, 7.51], [1.89, 8.49, 7.88], [4.22, 0.77, 7.69], [1.7, 5.21, 8.3], [4.45, 3.76, 8.1], [0.09, 8.49, 8.34], [2.78, 0.88, 8.78], [1.53, 4.71, 9.99], [4.25, 3.86, 9.94], [0.11, 8.08, 10.23], [2.83, 0.8, 10.52], [5.41, 4.89, 10.84], [2.74, 3.84, 10.91], [4.89, 6.55, 10.73], [2.26, 2.24, 11.23], [1.69, 8.39, 10.92], [4.46, 0.39, 10.95], [0.4, 1.71, 12.37], [3.12, 7.16, 12.37], [0.4, 4.14, 12.37], [3.12, 4.72, 12.37], [1.82, 0.47, 13.78], [4.54, 8.4, 13.78], [4.12, 2.26, 13.83], [1.4, 6.6, 13.83], [3.6, 3.91, 13.85], [0.88, 4.95, 13.85], [3.44, 0.77, 14.37], [0.72, 8.1, 14.37], [2.04, 3.93, 14.74], [4.76, 4.94, 14.74], [3.33, 0.5, 16.14], [0.61, 8.36, 16.14], [1.93, 3.66, 16.51], [4.65, 5.2, 16.51], [1.76, 0.52, 17.03], [4.48, 8.34, 17.03], [1.25, 2.17, 17.05], [3.97, 6.69, 17.05], [3.54, 3.96, 17.1], [0.82, 4.9, 17.1], [2.24, 6.14, 18.51], [4.96, 2.73, 18.51], [2.24, 8.57, 18.51], [4.96, 0.29, 18.51], [3.62, 4.96, 19.94], [0.93, 4.11, 19.86], [0.49, 6.81, 20.28], [3.16, 2.26, 19.71], [5.33, 8.48, 20.12], [2.66, 0.64, 19.93], [5.21, 5.22, 20.57], [2.52, 3.68, 20.44], [3.76, 8.64, 20.96], [1.11, 0.78, 20.81], [5.31, 4.77, 22.34], [2.54, 3.67, 22.2], [3.84, 8.28, 22.84], [1.02, 0.96, 22.61], [3.63, 4.85, 23.14], [1.07, 3.75, 23.29], [3.53, 6.56, 22.62], [0.12, 2.25, 23.29], [0.08, 8.43, 22.82], [2.55, 0.53, 23.38], [1.3, 6.74, 22.57], [1.96, 5.23, 23.99], [1.97, 1.49, 36.59], [4.69, 1.14, 36.59], [0.75, 0.31, 35.84], [3.47, 2.3, 35.85], [5.09, 3.31, 35.08], [2.37, 3.73, 35.08], [3.65, 1.55, 34.08], [0.93, 1.06, 34.08], [2.53, 0.18, 33.32], [5.25, 2.44, 33.32], [1.41, 3.27, 32.52], [4.12, 3.78, 32.52], [-0.02, 1.57, 31.53], [2.69, 1.05, 31.54], [4.3, 0.2, 30.75], [1.58, 2.41, 30.75], [3.2, 3.25, 29.97], [0.46, 3.76, 29.98], [1.75, 1.57, 28.96], [4.48, 1.05, 28.97], [0.65, 0.24, 28.15], [3.36, 2.38, 28.16], [4.95, 3.23, 27.37], [2.27, 3.79, 27.51], [3.49, 1.58, 26.3], [0.77, 1.06, 26.32], [2.43, 0.12, 25.53], [5.14, 2.49, 25.57], [1.37, 3.26, 25.07], [4.07, 4.0, 24.76], [1.97, 5.92, 36.59], [4.69, 5.57, 36.59], [0.75, 4.74, 35.84], [3.47, 6.73, 35.85], [5.09, 7.74, 35.08], [2.37, 8.16, 35.08], [3.65, 5.99, 34.08], [0.93, 5.49, 34.08], [2.53, 4.61, 33.32], [5.25, 6.87, 33.32], [1.41, 7.7, 32.52], [4.12, 8.21, 32.52], [-0.02, 6.0, 31.53], [2.69, 5.48, 31.54], [4.3, 4.63, 30.75], [1.58, 6.85, 30.75], [3.17, 7.71, 29.98], [0.47, 8.22, 29.95], [1.73, 6.0, 28.98], [4.44, 5.48, 28.98], [0.61, 4.6, 28.22], [3.34, 6.87, 28.21], [4.95, 7.73, 27.45], [2.26, 8.27, 27.37], [3.55, 6.01, 26.47], [0.82, 5.49, 26.5], [2.44, 4.66, 25.79], [5.18, 6.91, 25.74], [1.25, 7.66, 25.0], [3.98, 8.08, 24.86]], "largest_force_eV_per_A": 0.049}, "notes_on_the_results": {"warnings": ["CaAl₄O₇'s bare levels, and so the dipole, are those of its partly filled plane, and may be far from a real surface's. So may the line-up, where the crystals hardly bond.", "The joined cell has rearranged, moving an atom of Ca in CaAl₄O₇ by 2.1 Å, and another search could end elsewhere."]}, "run_times": ["structure search with the learned potential PET-MAD and D3 (132 atoms): 561 s on 16 vCPUs (AMD EPYC).", "r²SCAN+rVV10 potentials and edges of a bulk crystal in our DFT code (24 atoms): 5 s on 16 vCPUs (AMD EPYC).", "HSE06 band edges of a bulk crystal in our DFT code (24 atoms): 12 s on 16 vCPUs (AMD EPYC).", "r²SCAN+rVV10 relaxation of a slab in our DFT code, 3 runs (60 to 132 atoms): 38 to 226 s each on 16 vCPUs (AMD EPYC).", "r²SCAN+rVV10 single point of a slab in our DFT code, 3 runs (60 to 132 atoms): 34 to 164 s each on 16 vCPUs (AMD EPYC, Intel Xeon)."]}